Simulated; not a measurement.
{"series": "Adsorption of CHx on fluorinated monoclinic HfO₂(-111), with 18.3 F per nm²", "what_changes": "the number of H", "about": "These values are gathered from the members' own records, and the series may have further members that aren't given here. A pair of members is compared in the methods that have both. The methods disagree on it if two put it in opposite orders, each by more than any stated margin, and it's otherwise too close to tell if one is within that margin. Signs are counted likewise. A percentage is null where the mean size is within the margin. Agreement between methods doesn't show that they're right.", "quantities": [{"quantity": "adsorption energy, in eV", "methods_and_checks": ["Plane-wave PAW DFT, with one adsorbate in a periodic slab's cell. A learned potential proposed the poses, r²SCAN+rVV10 relaxed the best, and the other functionals took its lowest structure, which they relaxed again on metals and left as it was elsewhere, so another form may be lower in them. Each value is for the lowest structure found in which the adsorbate stays whole, counted from the clean slab and the free adsorbate, and is negative for binding. A member that reacted in every start, or in effect in its lowest structure, is missing. Reactions weren't searched for and no barrier was calculated, so a member with no remark on a lower product may be only metastable too. Members can also differ in their cell, as each one's coverage shows, and unlike surfaces in their slab's thickness and in how fully they're ended."], "members": [{"member": "CH2", "note": "0.8 per nm²; C bonded to the surface's Hf at 2.27 Å, with 1 Hf–F bond of the slab opened; counted from a metastable form of the clean slab; its class is unchecked against measurements", "r²SCAN+rVV10": -1.98, "rev-vdW-DF2": -2.17, "RPBE-D3": -1.84, "HSE06-D3": -2.15, "ωB97M-V": -2.33}, {"member": "CH3", "note": "0.8 per nm²; C partly bonded to the surface's Hf at 3.18 Å; counted from a metastable form of the clean slab; its class is unchecked against measurements", "r²SCAN+rVV10": -0.32, "rev-vdW-DF2": -0.26, "RPBE-D3": -0.2, "HSE06-D3": -0.33, "ωB97M-V": -0.33}, {"member": "CH4", "note": "0.8 per nm²; no bond to the surface; counted from a metastable form of the clean slab; its class is unchecked against measurements", "r²SCAN+rVV10": -0.19, "rev-vdW-DF2": -0.13, "RPBE-D3": -0.17, "HSE06-D3": -0.2, "ωB97M-V": -0.2}], "agreement": {"margin": 0.05, "all methods": {"on_each_member's_sign": {"agree": 3, "disagree": 0}, "on_each_pair's_order": {"agree": 2, "disagree": 0, "too_close_to_tell": 1}}, "rev-vdW-DF2 against r²SCAN+rVV10": {"on_each_member's_sign": {"agree": 3, "disagree": 0}, "on_each_pair's_order": {"agree": 3, "disagree": 0}, "mean_difference": -0.0233, "mean_absolute_difference_as_percent_of_the_mean_size": 12.4, "mean_absolute_difference_in_changes_between_members_as_percent_of_their_mean_size": 14.0}, "RPBE-D3 against r²SCAN+rVV10": {"on_each_member's_sign": {"agree": 3, "disagree": 0}, "on_each_pair's_order": {"agree": 2, "disagree": 0, "too_close_to_tell": 1}, "mean_difference": 0.0933, "mean_absolute_difference_as_percent_of_the_mean_size": 11.2, "mean_absolute_difference_in_changes_between_members_as_percent_of_their_mean_size": 6.7}, "HSE06-D3 against r²SCAN+rVV10": {"on_each_member's_sign": {"agree": 3, "disagree": 0}, "on_each_pair's_order": {"agree": 3, "disagree": 0}, "mean_difference": -0.0633, "mean_absolute_difference_as_percent_of_the_mean_size": 7.6, "mean_absolute_difference_in_changes_between_members_as_percent_of_their_mean_size": 8.9}, "ωB97M-V against r²SCAN+rVV10": {"on_each_member's_sign": {"agree": 3, "disagree": 0}, "on_each_pair's_order": {"agree": 3, "disagree": 0}, "mean_difference": -0.123, "mean_absolute_difference_as_percent_of_the_mean_size": 14.9, "mean_absolute_difference_in_changes_between_members_as_percent_of_their_mean_size": 19.0}}}]}